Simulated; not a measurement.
{"material": "Fd-3m MgCu₂(110) on R-3m SrCN₂(01-12)", "family": "metals on semiconductors and insulators", "design": {"substrate": "SrCN2", "film": "MgCu2", "fit": 1}, "method": "One abrupt interface between two stoichiometric slabs in vacuum, at 0 K, with the film strained to the substrate. Indices are on the axes of each space group's standard setting. Each crystal was relaxed beforehand in r²SCAN+rVV10 in VASP. The learned potential PET-MAD ranked its faces and endings, and with D3 chose the arrangement, and but for magnetic metals and some other magnets set the film's thinning and inner displacements and each slab's far face, which DFT holds as they are. r²SCAN+rVV10 in our DFT code (PAW, 480 eV, dipole correction) relaxed up to 6 Å on each side of the interface, and the same atoms of each slab alone, for up to three pairs of endings. The values are those of the pair with the highest work of separation less the cost of its two cuts, which is the potential's less what the bare slabs gain in DFT. Band edges are those of the unstrained bulk crystals in HSE06, plus any spin–orbit shift from r²SCAN in VASP, lined up by the atoms' potentials in each slab's middle, and followed to the interface along any field there.", "check_against_measurements": {"summary": "The barriers were compared with published measurements on 249 pairs, whatever face was measured and with a pair's two barriers related by its measured gap, and were 0.45 eV off for electrons and 0.53 for holes (root mean square), with the largest misses on wide gaps. Their differences between two substrates under one metal beat predicting none, though for electrons only narrowly without the gaps of over 5 eV, but those between two metals on one substrate didn't: they were 0.44 eV off against 0.38, though 70% of those measured at 0.2 eV or more had the right sign. The works were compared with those of 62 pairs, mostly from liquid drops on ceramics or glass and then raised by 28% (the median by which the solid metals' calculated surface energies exceed their liquids' measured surface tensions), and were 0.76 J/m² too high on average, most of all on nitrides, SiC and diamond, and their differences were worse than predicting none (1.04 against 0.54 J/m²). The dipole is unchecked. Where two metals' barriers were calculated to differ by 0.65 eV or more, the measured difference was typically a third of that, so a ranking of metals is the calculation's, and may not hold in real contacts. The 25 electron barriers that were calculated at 0.6 eV or less, with 1.5 eV or more for holes, were 0.5 eV too low on average. About a fifth of the library was added after this comparison: most of its magnets, ordered alloys and semimetals, every crystal of over 24 atoms, and those with Pr, Nd or a noble gas. Eleven electron barriers with those metals, seven of them Cr's, were then 0.77 eV off, or 0.43 without Cr on BN, which was 2.2 eV too low. Three more were stopped unfinished.", "properties": {"electron barrier": {"bar": "missed, with an error in a change of substrate of 0.63 eV, against a bar of 0.40 and 1.31 for predicting no change", "least_change_taken_as_resolved": "0.65 eV"}, "hole barrier": {"bar": "missed, with an error in a change of substrate of 0.80 eV, against a bar of 0.40 and 1.71 for predicting no change", "least_change_taken_as_resolved": "0.8 eV"}}, "failed": {"a barrier's change between two metals on one substrate": "an error of 0.44 eV, against a bar of 0.40 and 0.38 for predicting no change", "work of separation": "an error in a change of 1.04 J/m², against a bar of 0.45 and 0.54 for predicting no change"}}, "known_limit": "Against measurements of liquid metals on crystals with a gap, this method's works of separation did worse than predicting no change. They are those of ideal, clean faces, and can be many times the measured ones, above all on diamond, SiC and nitrides. Our DFT code often warns that a k-mesh, which is shifted off Γ, lacks the crystal's symmetry. For 107 bulk crystals with that warning, the HSE06 gaps were within 0.1 eV of VASP's. Its effect on the slabs is untested.", "warnings": ["Nothing tests how far the two crystals would react in time, or whether this interface could be grown. Other faces, endings or oxygen contents can give very different values."], "caution": "Some of these results are doubtful; see the notes after them.", "substrate": {"formula": "SrCN2", "space_group": "R-3m", "lattice_lengths_A": [3.952, 3.952, 15.122], "face": "(01-12)", "cells_in_the_ending": 1, "outer_planes_before_relaxing": "N, SrC at 0.5 Å, N at 1.0 Å", "on_the_relaxed_bare_face": "each element's outermost atom lies at a depth of 0.0 Å for N, 0.4 Å for C and 0.4 Å for Sr", "hse06_gap_eV": 4.41, "r2scan_rvv10_gap_without_spin_orbit_coupling_eV": 3.46, "spin_orbit_coupling_included": true, "bare_ionisation_energy_eV": 5.08, "bare_electron_affinity_eV": 0.68}, "film": {"formula": "MgCu2", "space_group": "Fd-3m", "lattice_lengths_A": [6.94, 6.94, 6.94], "face": "(110)", "cells_in_the_ending": 1, "outer_planes_before_relaxing": "Cu₂, Mg₂Cu₂ at 1.2 Å, Cu₂ at 2.5 Å", "on_the_relaxed_bare_face": "each element's outermost atom lies at a depth of 0.0 Å for Cu and 1.1 Å for Mg", "note": "The lattice lengths are the unstrained crystal's, and the bare levels the strained film's.", "bare_work_function_eV": 4.09}, "fit": "2 cells of MgCu₂(110) on 3 of SrCN₂(01-12), with [001] along [20-2-1], in 65.6 Å² and 132 atoms; the film is strained by −1.4% and −2.4% in the plane and +1.7% along its normal", "values": {"electron_barrier_eV": 1.61, "hole_barrier_eV": 2.8, "work_of_separation_J_per_m2": 0.98, "shortest_distance_across_A": 2.02, "interface_dipole_eV": 1.81}, "standard_errors": {}, "definitions": {"electron_barrier_eV": "The substrate's conduction edge less the Fermi level.", "hole_barrier_eV": "The Fermi level less the substrate's valence edge.", "work_of_separation_J_per_m2": "The energy to part the interface into two relaxed slabs, with the film still strained.", "shortest_distance_across_A": "The shortest distance between an atom of the substrate and one of the film.", "interface_dipole_eV": "How far joining raises the film's levels against the substrate's, from where a common vacuum level puts them."}, "search": ["the learned potential PET-MAD, with D3's dispersion, relaxed 32 placings of 3 pairs of endings, and has a work of separation of 1.32 J/m² for this one", "SrCN₂ ends, before relaxing and in one cell of its face, in N, SrC at 0.5 Å, N at 1.0 Å", "MgCu₂ ends, before relaxing and in one cell of its face, in Cu₂, Mg₂Cu₂ at 1.2 Å, Cu₂ at 2.5 Å"], "other_endings": ["in the same DFT with MgCu₂ ending in Mg₂Cu₂, Cu₂ at 1.2 Å, Mg₂Cu₂ at 2.5 Å, which ranks 0.03 J/m² behind: electron barrier 1.49 eV, hole barrier 2.92 eV, dipole +1.79 eV and work of separation 0.95 J/m², with a bare work function of 3.95 eV for MgCu₂ and Mg–N nearest across (its joined cell's furthest atom, of N, moved 1.58 Å; less sure, for a rearranged joined cell)", "in the same DFT with MgCu₂ ending in Cu, Mg₂Cu₂ at 1.2 Å, Cu₂ at 2.5 Å (the cut goes through a plane of Cu₂, and leaves it partly filled, with Cu), which ranks 0.20 J/m² behind: electron barrier 1.65 eV, hole barrier 2.76 eV, dipole +1.69 eV and work of separation 0.78 J/m², with a bare work function of 4.01 eV for MgCu₂ and Cu–N nearest across (its joined cell's furthest atom, of N, moved 1.40 Å; less sure, for a rearranged joined cell)"], "bonding": "shortest distance across 2.02 Å (Cu–N, the film's atom first); contacts within 1.17 times their covalent radii and 0.7 Å of both atoms' shortest: Cu–N 6.1 per nm² at 2.02–2.22 Å, Cu–Sr 1.5 per nm² at 3.40 Å, Mg–Sr 3.0 per nm² at 3.55–3.59 Å", "structure": {"cell_A": [[3.952, 5.533, 0.0], [-7.904, 5.533, 0.0], [0.0, 0.0, 43.2]], "symbols": "N Sr C N N Sr C N N Sr C N N Sr C N N Sr C N N Sr C N N Sr C N N Sr C N N Sr C N N Sr C N N Sr C N N Sr C N N Sr C N N Sr C N N Sr C N N Sr C N N Sr C N N Sr C N Mg Mg Cu Cu Cu Cu Mg Mg Cu Cu Cu Cu Mg Mg Cu Cu Cu Cu Mg Mg Cu Cu Cu Cu Mg Mg Cu Cu Cu Cu Mg Mg Cu Cu Cu Cu Mg Mg Cu Cu Cu Cu Mg Mg Cu Cu Cu Cu Mg Mg Cu Cu Cu Cu Mg Mg Cu Cu Cu Cu", "substrate_atoms": 72, "positions_from_the_learned_potential_A": [[0.0, 7.83, 7.07], [-1.97, 9.38, 7.46], [-3.95, 6.67, 7.42], [-3.95, 5.49, 7.8], [-1.98, 9.29, 10.03], [-3.95, 10.93, 10.46], [-1.98, 8.16, 10.5], [-1.98, 7.03, 10.98], [-3.95, 5.19, 13.1], [-1.98, 6.83, 13.6], [-3.95, 9.6, 13.6], [-3.95, 8.48, 14.11], [-1.98, 6.6, 16.21], [-3.95, 8.24, 16.72], [-5.93, 5.48, 16.72], [-5.93, 4.35, 17.23], [-0.06, 8.06, 19.38], [-5.93, 4.28, 19.78], [-3.9, 6.98, 19.9], [-3.85, 5.84, 20.37], [-6.03, 4.54, 22.42], [-3.94, 5.97, 22.93], [-2.12, 8.93, 22.84], [-2.13, 7.76, 23.24], [-3.95, 7.83, 7.07], [1.98, 3.84, 7.46], [0.0, 1.14, 7.42], [-3.95, 11.02, 7.8], [1.98, 3.76, 10.03], [0.0, 5.4, 10.46], [-5.93, 8.16, 10.5], [-5.93, 7.03, 10.98], [-3.95, 10.72, 13.1], [-5.93, 6.83, 13.6], [-0.0, 4.07, 13.6], [0.0, 2.94, 14.11], [-5.93, 6.6, 16.21], [-0.0, 2.71, 16.72], [1.98, 5.48, 16.72], [1.98, 4.35, 17.23], [-3.95, 8.11, 19.44], [1.97, 4.25, 19.77], [0.0, 1.45, 19.81], [-0.04, 0.32, 20.29], [1.94, 4.64, 23.2], [-0.01, 0.71, 22.85], [2.01, 3.42, 23.26], [-5.84, 7.73, 23.31], [0.0, 2.3, 7.07], [-1.97, 3.84, 7.46], [0.0, 6.67, 7.42], [0.0, 5.49, 7.8], [-1.98, 3.76, 10.03], [-3.95, 5.4, 10.46], [-1.98, 2.62, 10.5], [-1.98, 1.5, 10.98], [-0.0, 5.19, 13.1], [1.98, 6.83, 13.6], [-3.95, 4.07, 13.6], [-3.95, 2.94, 14.11], [1.98, 6.6, 16.21], [-0.0, 8.24, 16.72], [-1.98, 5.48, 16.72], [-1.98, 4.35, 17.23], [0.06, 2.58, 19.34], [-1.97, 4.11, 19.81], [-0.06, 6.93, 19.86], [-0.05, 5.81, 20.37], [-1.78, 4.58, 23.23], [0.03, 6.41, 22.87], [-1.83, 3.44, 22.74], [-1.9, 2.36, 22.19], [-0.43, 6.22, 36.13], [-3.49, 6.07, 36.13], [-5.91, 4.76, 36.11], [-3.93, 3.38, 36.08], [-2.0, 8.16, 35.09], [-1.91, 4.13, 35.08], [-4.43, 4.75, 33.71], [0.53, 7.54, 33.71], [-1.95, 6.15, 33.75], [-3.93, 7.53, 33.75], [-1.95, 4.07, 32.54], [-1.95, 8.22, 32.54], [-0.47, 6.16, 31.3], [-3.44, 6.14, 31.3], [-5.91, 4.76, 31.3], [-3.93, 3.38, 31.3], [-1.94, 8.23, 30.05], [-1.96, 4.06, 30.04], [-4.43, 4.75, 28.88], [0.53, 7.54, 28.87], [-1.95, 6.15, 28.85], [-3.93, 7.53, 28.86], [-1.95, 4.06, 27.54], [-1.95, 8.24, 27.56], [-0.44, 6.19, 26.48], [-3.47, 6.11, 26.5], [-5.89, 4.78, 26.27], [-3.93, 3.38, 26.31], [-2.04, 7.99, 25.2], [-1.87, 4.29, 25.18], [-4.38, 8.98, 36.13], [0.46, 3.31, 36.13], [-1.96, 2.0, 36.11], [0.02, 0.61, 36.08], [1.95, 5.4, 35.09], [-5.86, 6.9, 35.08], [-0.48, 1.99, 33.71], [-3.43, 10.3, 33.71], [2.0, 3.38, 33.75], [0.02, 4.76, 33.75], [-5.9, 6.84, 32.54], [2.0, 5.46, 32.54], [-4.42, 8.92, 31.3], [0.51, 3.37, 31.3], [-1.95, 2.0, 31.3], [0.02, 0.62, 31.3], [2.01, 5.47, 30.04], [-5.91, 6.83, 30.05], [-0.48, 1.99, 28.87], [-3.43, 10.3, 28.87], [2.0, 3.38, 28.84], [0.02, 4.76, 28.86], [-5.91, 6.84, 27.57], [1.99, 5.46, 27.55], [-4.35, 8.97, 26.45], [0.44, 3.34, 26.45], [-1.96, 1.99, 26.24], [0.02, 0.61, 26.32], [1.91, 5.27, 25.18], [-5.83, 7.06, 25.22]], "relaxed_positions_A": [[0.0, 7.83, 7.07], [-1.97, 9.38, 7.46], [-3.95, 6.67, 7.42], [-3.95, 5.49, 7.8], [-1.98, 9.29, 10.03], [-3.95, 10.93, 10.46], [-1.98, 8.16, 10.5], [-1.98, 7.03, 10.98], [-3.95, 5.19, 13.1], [-1.98, 6.83, 13.6], [-3.95, 9.6, 13.6], [-3.95, 8.48, 14.11], [-1.98, 6.6, 16.21], [-3.95, 8.24, 16.72], [-5.93, 5.48, 16.72], [-5.93, 4.35, 17.23], [-0.08, 8.0, 19.3], [-5.92, 4.21, 19.77], [-3.89, 6.9, 19.81], [-3.84, 5.76, 20.26], [-6.02, 4.49, 22.32], [-3.94, 5.91, 22.88], [-2.1, 8.87, 22.71], [-2.12, 7.69, 23.09], [-3.95, 7.83, 7.07], [1.98, 3.84, 7.46], [0.0, 1.14, 7.42], [-3.95, 11.02, 7.8], [1.98, 3.76, 10.03], [0.0, 5.4, 10.46], [-5.93, 8.16, 10.5], [-5.93, 7.03, 10.98], [-3.95, 10.72, 13.1], [-5.93, 6.83, 13.6], [0.0, 4.07, 13.6], [0.0, 2.94, 14.11], [-5.93, 6.6, 16.21], [0.0, 2.71, 16.72], [1.98, 5.48, 16.72], [1.98, 4.35, 17.23], [-3.96, 8.05, 19.37], [1.98, 4.17, 19.86], [0.02, 1.38, 19.72], [-0.03, 0.24, 20.17], [1.94, 4.56, 22.95], [-0.01, 0.64, 22.8], [2.01, 3.33, 23.02], [-5.83, 7.64, 23.12], [0.0, 2.3, 7.07], [-1.97, 3.84, 7.46], [0.0, 6.67, 7.42], [0.0, 5.49, 7.8], [-1.98, 3.76, 10.03], [-3.95, 5.4, 10.46], [-1.98, 2.62, 10.5], [-1.98, 1.5, 10.98], [0.0, 5.19, 13.1], [1.98, 6.83, 13.6], [-3.95, 4.07, 13.6], [-3.95, 2.94, 14.11], [1.98, 6.6, 16.21], [0.0, 8.24, 16.72], [-1.98, 5.48, 16.72], [-1.98, 4.35, 17.23], [0.08, 2.53, 19.29], [-1.98, 4.02, 19.84], [-0.08, 6.85, 19.76], [-0.07, 5.72, 20.25], [-1.82, 4.47, 23.04], [0.01, 6.29, 22.81], [-1.87, 3.31, 22.58], [-1.94, 2.23, 22.02], [-0.43, 6.17, 36.08], [-3.49, 6.02, 36.08], [-5.91, 4.71, 36.06], [-3.93, 3.33, 36.03], [-2.01, 8.11, 35.04], [-1.91, 4.08, 35.03], [-4.44, 4.7, 33.66], [0.52, 7.49, 33.66], [-1.96, 6.1, 33.7], [-3.93, 7.48, 33.7], [-1.95, 4.02, 32.49], [-1.95, 8.17, 32.49], [-0.47, 6.11, 31.25], [-3.44, 6.09, 31.25], [-5.91, 4.71, 31.25], [-3.93, 3.33, 31.25], [-1.95, 8.18, 29.98], [-1.96, 4.01, 29.97], [-4.43, 4.7, 28.78], [0.52, 7.49, 28.77], [-1.95, 6.1, 28.77], [-3.93, 7.48, 28.78], [-1.96, 4.0, 27.45], [-1.95, 8.19, 27.46], [-0.43, 6.13, 26.37], [-3.48, 6.05, 26.4], [-5.89, 4.73, 26.17], [-3.93, 3.33, 26.21], [-2.03, 7.93, 25.08], [-1.88, 4.23, 25.05], [-4.38, 8.93, 36.08], [0.46, 3.26, 36.08], [-1.96, 1.95, 36.06], [0.02, 0.56, 36.03], [1.95, 5.35, 35.04], [-5.86, 6.85, 35.03], [-0.48, 1.94, 33.66], [-3.43, 10.25, 33.66], [2.0, 3.33, 33.7], [0.02, 4.71, 33.7], [-5.91, 6.79, 32.49], [2.0, 5.41, 32.49], [-4.42, 8.87, 31.25], [0.51, 3.32, 31.25], [-1.95, 1.95, 31.25], [0.02, 0.56, 31.25], [2.0, 5.41, 29.98], [-5.91, 6.78, 29.98], [-0.48, 1.94, 28.77], [-3.43, 10.25, 28.77], [2.0, 3.33, 28.76], [0.02, 4.71, 28.77], [-5.92, 6.78, 27.48], [2.01, 5.41, 27.47], [-4.34, 8.92, 26.32], [0.43, 3.28, 26.31], [-1.97, 1.92, 26.13], [0.02, 0.56, 26.2], [1.91, 5.19, 25.07], [-5.83, 7.02, 25.11]], "largest_force_eV_per_A": 0.161}, "notes_on_the_results": {"warnings": ["The joined cell has rearranged, moving an atom of N in SrCN₂ by 1.6 Å, and another search could end elsewhere."]}, "run_times": ["structure search with the learned potential PET-MAD and D3 (132 atoms): 384 s on 16 vCPUs (AMD EPYC).", "r²SCAN+rVV10 potentials and edges of a bulk crystal in our DFT code (4 atoms): 8 s on 16 vCPUs (AMD EPYC).", "HSE06 band edges of a bulk crystal in our DFT code (4 atoms): 6 s on 16 vCPUs (AMD EPYC).", "r²SCAN+rVV10 relaxation of a slab in our DFT code, 7 runs (60 to 132 atoms): 113 to 2,156 s each on 16 vCPUs (Intel Xeon).", "r²SCAN+rVV10 single point of a slab in our DFT code, 7 runs (60 to 132 atoms): 164 to 829 s each on 16 vCPUs (Intel Xeon)."]}